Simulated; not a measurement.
{"title": "Diffusion of Cr through V₂N, as an interstitial", "series": ["Cr in conducting nitrides, between the sites", "Guests in V₂N, between the sites"], "method": "Plane-wave PAW DFT in our DFT code, in a neutral periodic cell of the ideal crystal, of fixed size, at 0 K, with no zero-point energy or spin–orbit coupling. The learned potential PET-MAD-S 1.6 proposed starting structures, and gives none of the values. r²SCAN relaxed them with quicker settings: a 2×2×2 k-mesh, a smearing of 0.2 eV, coarser grids, larger cores for a host's late metals, and plane waves that fade out around 390 eV. r²SCAN's energies are single points at those structures, on a 6×6×6 mesh (interpolated from a coarser one) with that cutoff at 510 eV and a search for lower electronic and magnetic states, and are extrapolated from a smearing of 0.1 eV to none. PBEsol, RPBE and optB86b-vdW gave single points on the coarse mesh, with spin only where r²SCAN has moments and with those structures stretched to each one's own lattice, and take r²SCAN's correction for the mesh.", "search": "The potential found 25 forms and tried 76 paths between them. r²SCAN then made 30 relaxations, screened the saddles that could matter by single points, and made 22 climbing-image elastic bands, from bent starts. No saddle's vibrations were calculated. The search lets the guest push out a host atom that stays near, but adds no other defect to the ideal crystal. This is diffusion through the perfect lattice, while in a real film grain boundaries are often much faster.", "definitions": "The migration barrier is the highest saddle of the lowest path found on which the guest can travel without end, over the defect's lowest form. The highest saddle over the guest's own element is the solution energy plus the barrier. The guest comes from body-centred cubic Cr, begun antiferromagnetic, whose atoms' moments, in μB, are 2.5 in r²SCAN, 0.0 in PBEsol, 1.4 in RPBE and 0.8 in optB86b-vdW. A relaxation volume is by how much the defect would swell the crystal at a fixed shape (which the bulk modulus also assumes), and directions are on the conventional cell's three axes.", "known_errors": "Interstitials' barriers in compounds haven't been checked against measurements. In tests, a final mesh 1.6 times as dense moved 9 barriers by 0.01 eV on average (0.4% of their size, and 0.03 eV at most), and 21 vacancies' formation energies by 0.03 eV on average (1.4% of their size, and 0.13 eV at most). Cells of twice the size moved 14 barriers by 0.09 eV on average (3.0% of their size, and 0.39 eV at most), and 12 vacancies' formation energies by 0.07 eV on average (2.3% of their size, and 0.29 eV at most). VASP in our DFT code's place moved 7 barriers by 0.01 eV on average (0.3% of their size, and 0.02 eV at most), and 4 vacancies' formation energies by 0.01 eV on average (0.3% of their size, and 0.02 eV at most). The search can miss a lower path or form. Of 53 routes that a test searched again, twice as hard and with other potentials, 4 ended with a saddle or a resting form over 0.1 eV lower, and 2 with one that much higher, by up to 23% of the barrier. ", "host": {"name": "V₂N", "structure": "ε-Fe₂N type, a hexagonal metal with half its octahedral holes filled", "space_group": "P-31m (162)", "r²SCAN lattice constants, Å": [4.876, 4.876, 4.515], "r²SCAN bulk modulus, GPa": 287, "supercell": "108 sites, at least 10.75 Å from their images", "formation energy, eV per atom": {"r²SCAN": -1.1, "PBEsol": -1.12, "RPBE": -0.85, "optB86b-vdW": -1.1}, "r²SCAN mean Bader charges, e": {"V": 0.89, "N": -1.79}, "r²SCAN chemical potentials, in eV from the pure elements'": {"V-rich": {"V": 0.0, "N": -3.29}, "N-rich": {"V": -1.64, "N": 0.0}}}, "values": {"migration barrier, eV": {"r²SCAN": 1.21, "PBEsol": 1.19, "RPBE": 1.18, "optB86b-vdW": 1.16}, "solution energy, eV": {"r²SCAN": 4.8, "PBEsol": 4.47, "RPBE": 4.39, "optB86b-vdW": 4.29}, "highest saddle over the guest's own element, eV": {"r²SCAN": 6.01, "PBEsol": 5.65, "RPBE": 5.57, "optB86b-vdW": 5.45}, "directions": "That barrier is for travel within the (0 0 1) plane or any equivalent.", "migration barrier in all three dimensions, eV": {"r²SCAN": 1.45, "PBEsol": 1.51, "RPBE": 1.41, "optB86b-vdW": 1.47}, "agreement": "r²SCAN, PBEsol, RPBE and optB86b-vdW put the migration barrier from 1.16 to 1.21 eV, a spread of 4% of r²SCAN's value."}, "rates": {"about": "Each is log₁₀ of a rate in s⁻¹, as ν exp(−E/kT) with that functional's energy. ν is 5.2 THz, the frequency in a sine-shaped well of the limiting hop's r²SCAN height, length and mass. That leaves out the entropy and the number of equivalent hops, which can add two or more decades, and an error of 0.1 eV is 0.75 decades at 400 °C.", "one interstitial's passages over the highest saddle": {"100 °C": {"r²SCAN": -3.7, "PBEsol": -3.3, "RPBE": -3.2, "optB86b-vdW": -2.9}, "400 °C": {"r²SCAN": 3.6, "PBEsol": 3.8, "RPBE": 3.9, "optB86b-vdW": 4.1}, "800 °C": {"r²SCAN": 7.0, "PBEsol": 7.1, "RPBE": 7.2, "optB86b-vdW": 7.3}}}, "the lowest form, in r²SCAN": {"form": "The guest lies off the sites, 1.2 Å from the nearest. Empty or shared site: N (1.2 Å from the guest). An atom of N (3.3 Å from the guest) lies off the sites, 1.95 Å from an atom of V.", "guest's nearest atoms' distances, Å": {"V": [1.95, 2.04, 2.15]}, "guest's Bader charge, e": -0.74, "guest's Bader volume, Å³": 13.8, "guest's moment, μB": 0.0, "relaxation volume, Å³": 13.7, "atoms around the guest (x y z from it, Å)": "V 0.74 1.79 -0.16; V 0.66 -1.93 0.09; V -2.13 -0.26 -0.14; V 1.43 -0.13 2.18; V 1.44 -0.10 -2.22; V -0.97 1.28 2.15; V -0.99 1.31 -2.23; V -0.99 -1.50 2.16; V -1.02 -1.51 -2.21; N 2.33 1.36 -1.21; N 2.29 -1.57 1.10; V 3.03 -0.08 -0.02; N -0.21 2.82 1.14; N -2.67 1.32 -1.18; N -0.24 -3.02 -1.22; V -1.86 2.69 -0.01; N -0.19 -0.11 -3.29; N -2.68 -1.58 1.11; N -0.19 -0.11 3.33"}, "the highest saddle, in r²SCAN": {"on a hop in which": "the guest moves 1.29 Å", "guest's nearest atoms' distances, Å": {"V": [2.03, 2.05, 2.13, 2.53, 2.54, 2.55], "N": [2.06, 2.15]}, "guest's Bader charge, e": -0.15, "guest's Bader volume, Å³": 11.4, "guest's moment, μB": 0.0, "relaxation volume, Å³": 13.1, "atoms around the guest (x y z from it, Å)": "V -1.46 0.97 -1.02; V 1.62 -0.93 -0.83; N 0.49 0.66 -1.89; V -0.28 -0.94 1.89; N 0.45 -2.06 0.38; V -1.22 -2.10 -0.71; V 1.27 2.06 -0.77; V -0.37 2.03 1.49; V 2.05 0.69 1.52; N 0.46 0.69 2.75; N -2.04 -0.71 -1.94; N -2.03 2.16 0.39; V -0.36 -0.70 -3.01; V -2.77 0.64 1.46; V 2.13 -2.13 1.49; N -2.02 -0.73 2.69"}, "path": {"about": "Energies here are r²SCAN's with the quicker settings, over form A, which is the lowest with the final ones. These hops can be repeated without end, and each round advances the guest by 2.44 Å along [1 1 0] on average.", "forms": {"A": {"energy, eV": 0.0, "form": "The guest lies off the sites, 1.2 Å from the nearest. Empty or shared site: N (1.2 Å from the guest). An atom of N (3.3 Å from the guest) lies off the sites, 1.95 Å from an atom of V."}, "B": {"energy, eV": 0.7, "form": "The guest lies off the sites, 1.34 Å from the nearest. Empty or shared site: V (1.3 Å from the guest). An atom of V (2.0 Å from the guest) lies off the sites, 1.89 Å from an atom of N."}, "C": {"energy, eV": 0.85, "form": "The guest lies off the sites, 1.06 Å from the nearest. Empty or shared site: V (1.1 Å from the guest). An atom of V lies off the sites, 1.93 Å from the guest."}, "D": {"energy, eV": 0.82, "form": "The guest lies off the sites, 1.96 Å from the nearest."}}, "hops": [{"from": "B", "to": "C", "in which": "the guest moves 1.29 Å", "top, eV": 1.19}, {"from": "C", "to": "B", "in which": "the guest moves 1.29 Å", "top, eV": 1.19}, {"from": "B", "to": "D", "in which": "the guest moves 0.73 Å", "top, eV": 0.93}, {"from": "D", "to": "B", "in which": "the guest moves 0.73 Å", "top, eV": 0.93}]}, "run_times": ["r²SCAN relaxation of the perfect supercell, in our DFT code (108 atoms): 55 s on 16 vCPUs (AMD EPYC).", "r²SCAN single points at the full cutoff, on the fine mesh with a search for lower electronic states, and on the coarse mesh, in our DFT code (108 atoms): 657 s on 16 vCPUs (AMD EPYC).", "single points in PBEsol, RPBE, optB86b-vdW, in our DFT code (108 atoms): 103 s on 8 vCPUs (AMD EPYC).", "relaxations of a reference crystal or molecule in each functional, in our DFT code, 8 runs (1 to 9 atoms): 8 to 49 s each on 8 vCPUs (AMD EPYC).", "a search for forms and paths with the learned potential PET-MAD-S 1.6, which only proposes structures (109 atoms): 826 s on 8 vCPUs (AMD EPYC).", "a stretch of the search for the lowest path, which is many r²SCAN relaxations and elastic bands, in our DFT code (109 atoms): 636 s on one H100.", "r²SCAN single points at the full cutoff, on the fine mesh with a search for lower electronic states, and on the coarse mesh, in our DFT code, 4 runs (109 atoms): 35 to 50 s each on one H100.", "single points in PBEsol, RPBE, optB86b-vdW, in our DFT code (109 atoms): 27 s on one H100."]}